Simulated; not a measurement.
{"reaction": "Ir(MeCp) + HBr → IrH(MeCp)Br", "what": "Oxidative addition in the gas: the metal inserts into the Br–H bond of HBr.", "abbreviations": {"MeCp": "methylcyclopentadienyl, C6H7"}, "about": "One reaction of two uncharged molecules in the gas. The first is a precursor for atomic layer or chemical vapour deposition, a fragment of one or the product of its earlier exchanges, and the other a co-reactant, etchant, by-product or radical that it may meet. Such reactions run where doses overlap, and are only analogues of those on a surface. The reaction was listed by rule, so the same pair may react faster in another way, and its molecules may never have been made. Each is taken as a monomer, though some, such as BH3 and many of Al's, dimerise. Formulas show which atoms are joined, and no multiple bonds.", "method": {"program": "PySCF 2.15.1, in Gaussian basis sets with density fitting. Elements beyond Kr have scalar-relativistic core potentials, and lighter ones no relativity.", "search": "The learned potential OrbMol-v2 searched each molecule's shapes, conformers and spins. It sought the path from random guesses with the bonds half made, and by drawing the free molecules together, and followed each saddle down on both sides. Isomers of one complex are taken to interconvert freely.", "structures": "The lowest few forms of each molecule and the lowest path's saddles were relaxed in ωB97X-D3(BJ), in def2-TZVP with def2-SVP on C and H. So were that path's intermediates, and the reactants' complex and the deepest one where the potential binds them by over 34 kJ/mol, in one whole spin. That functional also gave the harmonic vibrations (by finite differences), the dipoles, the Mayer bond orders and the Hirshfeld charges, whose free atoms are spherical, spin-restricted Hartree–Fock ones.", "energies": "Single points on those structures in def2-TZVPD, with no counterpoise correction. ωB97M-V is the main method, and each molecule has the spin that is lowest in it. Open shells are unrestricted, and so is a singlet saddle, pair's complex or molecule with a partly filled d shell, where ωB97X-D3(BJ) finds that lower. Those states were tested for stability only in that functional, from which the others start. The d⁰ molecules of Cr, Ru and Os were tested too, unless a doubt says otherwise, but are taken as open shells only where all four functionals prefer that by 8 kJ/mol or more, since exact exchange favours it. Other singlet molecules are restricted and untested. r²SCAN has no exact exchange, and usually puts barriers too low. Spin–orbit coupling is left out, but for the levels of free O, OH and halogen atoms, which are from separate first-order PBE0 runs in our DFT code.", "CCSD(T)": "On restricted Hartree–Fock orbitals with a frozen core, in def2-TZVPP, plus MP2's change on going to def2-QZVPP. It isn't extrapolated to a complete basis. Transition metals' outer s and p shells, and the d shells of Ga to Br and In to I, are correlated in these valence bases with no counterpoise correction, which overbinds their saddles and complexes (by up to 26 kJ/mol, or 39%, in a few tests in MP2).", "thermal_terms": "Ideal gases at 1 bar, of rigid rotors with unscaled harmonic vibrations, each in one conformer. The entropy of modes under about 100 cm⁻¹ is damped by Grimme's formula. All the methods share these terms.", "rates": "Transition-state theory from the free reactants over each saddle, with Eckart's tunnelling. That is in series with their meeting, as hard spheres 5 Å across, and with the products' parting, by detailed balance with such a meeting (or for a single product, with its falling apart at kT/h). They're forward rates, in the limit of high pressure, with any complex in a steady state. An error of 10 kJ/mol changes one eightfold at 300 °C. The shared entropies' error can be tenfold too, and isn't in the spread."}, "known_errors": ["Against measurements on small molecules, ωB97M-V missed three of our five marks. Its reaction enthalpies are off by 7 kJ/mol on average (8%) in 27 cases with no transition metal, which passed, and by 20 (24%) in 14 with one, which missed. Its 16 rates of abstraction are off threefold on average, which passed. Its 12 other rates are off twentyfold, and their changes between like cases by 106%, which missed. The worst are its only two of transition metals: Ti(NMe2)4 with NH3 is ten million times too slow, for no known reason, and Fe(CO)4 with H2, which changes spin, 20,000 times too fast. Its 20 activation energies are off by 7 kJ/mol (42%), which missed. In that order CCSD(T), which lacks that Ti case, is off by 6%, 16%, elevenfold, eightfold and 21%. Four more cases have no calculated rate. Nearly all the rates are of silanes and germanes, and none is of Mo, W, Ru, Rh or Ir, nor of an exchange between centres, a silylation, an addition to an oxo or a transfer of O.", "In 47 random cases with a rate, most of them small, a separate search from other random starts gave one over ten times higher in 1 (2%), by 300,000 times, and over ten times lower in 2.", "DFT refines only the potential's lowest saddle for a stage, unless that fails. "], "molecules": {"Ir(MeCp)": {"spin": "triplet", "other_spins_over_it_kJ_mol": {"singlet": {"ωB97M-V": 32.2, "PW6B95-D3(BJ)": 19.5, "PBE0-D3(BJ)": 25.1, "r²SCAN-D4": 26.0}}, "charges_e": ["Ir +0.03"], "dipole_D": 0.5, "symmetry_number": 1}, "HBr": {"spin": "singlet", "reacting_bonds": ["Br–H 1.42 Å, order 0.99"], "charges_e": ["Br -0.10"], "dipole_D": 0.95, "symmetry_number": 1}, "IrH(MeCp)Br": {"spin": "singlet", "reacting_bonds": ["Ir–Br 2.39 Å, order 0.92", "Ir–H 1.60 Å, order 0.93"], "charges_e": ["Ir +0.11"], "dipole_D": 6.1, "symmetry_number": 1}}, "the_parted_bond_in_the_product": "Br–H 2.81 Å, order 0.00", "reaction_enthalpy_at_298_K_kJ_mol": {"ωB97M-V": -362.3, "PW6B95-D3(BJ)": -366.8, "PBE0-D3(BJ)": -369.3, "r²SCAN-D4": -373.0, "CCSD(T)": -383.6, "range": "21.3 kJ/mol, 6% of their mean size", "signs": "agree"}, "of_which_zero_point_kJ_mol": 13.1, "reaction_entropy_at_298_K_J_mol_K": -160.7, "ωB97M-V_reaction_free_energy_at_1_bar_kJ_mol": {"100 °C": -302.0, "200 °C": -285.4, "300 °C": -268.8, "400 °C": -252.2}, "paths": [{"whole_spin": "singlet", "tries": 80, "path": "The lowest found. A lower one may exist.", "stages": [{"no_barrier": "On the potential the free reactants can fall together into the product with no barrier. ωB97X-D3(BJ) single points at 26 places on that approach, from +41 to -398 kJ/mol over those molecules in their lowest spins, show none over 4 kJ/mol, though one between two of them wouldn't show, and that functional and basis tend to bind more than ωB97M-V does."}]}, {"whole_spin": "triplet", "tries": 80, "path": "The lowest found. A lower one may exist.", "stages": [{"no_barrier": "On the potential the free reactants can fall together into the product with no barrier. ωB97X-D3(BJ) single points at 21 places on that approach, from +1 to -300 kJ/mol over those molecules in their lowest spins, show none over 4 kJ/mol, though one between two of them wouldn't show, and that functional and basis tend to bind more than ωB97M-V does."}], "lowest_complexes_found": [{"what": "the reactants' complex", "enthalpy_over_the_free_reactants_at_298_K_kJ_mol": {"ωB97M-V": -95.7, "PW6B95-D3(BJ)": -94.1, "PBE0-D3(BJ)": -100.9, "r²SCAN-D4": -98.2, "range": "6.8 kJ/mol, 7% of their mean size", "signs": "agree"}, "entropy_at_298_K_J_mol_K": -136.0, "parting": ["Br–H 1.43 Å, order 0.93"], "forming": ["Ir–Br 2.45 Å, order 0.58", "Ir–H 3.17 Å, order 0.02"], "charge_on_the_first_reactants_atoms_e": -0.21, "spin_on_them": 1.91}]}], "rates": {"whole_spin": "singlet", "no_saddle": "The methods enter only by the reaction's free energy, so their agreement says nothing of the rate's error.", "°C": [100, 200, 300, 400], "log10_rate_constant_cm3_per_molecule_and_s": {"hard spheres": [-9.6, -9.5, -9.5, -9.4]}, "ωB97M-V_log10_chance_per_collision": [0.0, 0.0, 0.0, 0.0], "ωB97M-V_limited_at_300_°C_by": "the reactants' meeting, so this is only a ceiling, and the need to line up can make the real rate far lower"}, "doubts": ["A single product has to lose its energy in collisions, so at a reactor's low pressure the rate can be far lower, or the product may fall apart in another way.", "An open 5d shell has strong spin–orbit coupling, which is left out, and can move these energies by tens of kJ/mol.", "Some of these results are doubtful; see the notes after them."], "notes_on_the_results": {"doubts": ["The rate is the singlet path's, which the reactants in their lowest spins can reach only by a change of spin. That crossing wasn't calculated, and can make it far slower."]}, "run_times": ["search over shapes, conformers and spins, with the learned potential OrbMol-v2, 3 runs (2 to 16 atoms): 14 to 100 s each on 4 vCPUs (AMD EPYC).", "ωB97X-D3(BJ) relaxations and vibrations, and single points in four functionals, in PySCF (14 atoms): 3,401 s on 8 vCPUs (AMD EPYC).", "ωB97X-D3(BJ) relaxations and vibrations, and single points in four functionals, in PySCF (2 atoms): 10 s on 4 vCPUs (AMD EPYC).", "ωB97X-D3(BJ) relaxations and vibrations, and single points in four functionals, in PySCF (16 atoms): 1,772 s on 16 vCPUs (AMD EPYC).", "search for a reaction's path, with the learned potential OrbMol-v2, 2 runs (16 atoms): 223 to 324 s each on 16 vCPUs (AMD EPYC, Intel Xeon).", "ωB97X-D3(BJ) single points along a path, in PySCF, 2 runs (16 atoms): 1,422 to 1,476 s each on 8 vCPUs (AMD EPYC).", "ωB97X-D3(BJ) relaxation of a complex, its vibrations, and single points in four functionals, in PySCF (16 atoms): 1,447 s on 8 vCPUs (AMD EPYC).", "CCSD(T) in a triple-zeta basis, and MP2 in that and a quadruple-zeta one, in PySCF, 2 runs (14 to 16 atoms): 5,596 to 14,783 s each on 32 vCPUs (AMD EPYC).", "CCSD(T) in a triple-zeta basis, and MP2 in that and a quadruple-zeta one, in PySCF (2 atoms): 6 s on 4 vCPUs (AMD EPYC)."]}